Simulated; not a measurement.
{"formula": "La5In3S", "space_group": "P-1", "property": "plasma frequency and Fermi velocity", "method": {"name": "r²SCAN", "program": "The DFT code and BoltzTraP2 26.3.1", "known_error": "In our tests on 28 metals, its plasma frequencies missed the measured ones by 13% in the median and were mostly too high, most of all in the magnets Fe and FeSn, at 1.7 and 2.6 times the measured."}, "notes": ["BoltzTraP2 interpolated the bands from 4258 irreducible k-points. The sums over the Fermi surface are at 300 K, without spin–orbit coupling. The plasma frequency is Drude's, unscreened. All electrons are taken to have one mean free path λ, which isn't calculated. Correlations that make electrons heavier are left out.", "These are the figures of the magnetic order that is given, and can change much with that order."], "caution": "The crystal's structure or ground state is in some doubt; see the notes after the results.", "values": {"plasma_frequency_eV": 1.47, "rms_fermi_velocity_1e5_m_per_s": 1.77, "resistivity_times_mean_free_path_1e-16_ohm_m2": 43.5, "lowest_plasma_frequency_eV": 1.39, "highest_plasma_frequency_eV": 1.58, "resistivity_times_mean_free_path_along_best_axis_1e-16_ohm_m2": 38.4, "resistivity_times_mean_free_path_along_worst_axis_1e-16_ohm_m2": 48.0, "spin_polarisation_of_current_percent": 4}, "structure": {"cell": {"a": 6.794, "b": 9.763, "c": 9.792, "alpha": 119.91, "beta": 90.85, "gamma": 91.63}, "sites": [["La", "2i", 0.0163, 0.3141, 0.6775], ["La", "2i", 0.2397, 0.7558, 0.0007], ["La", "2i", 0.2448, 0.9961, 0.754], ["La", "2i", 0.2644, 0.2445, 0.241], ["La", "2i", 0.4844, 0.3492, 0.6488], ["In", "2i", 0.1935, 0.5993, 0.5931], ["In", "2i", 0.2886, 0.9913, 0.3958], ["In", "2i", 0.2922, 0.403, 1.0017], ["S", "1a", 0, 0, 0], ["S", "1d", 0.5, 0, 0]], "relaxed_in": "r²SCAN", "starting_structure": "a guess, made by putting other elements into another crystal's structure, and relaxing or resizing it with learned potentials"}, "ground_state": {"method": "r²SCAN", "program": "dft", "energy_above_hull_meV_per_atom": 14, "magnetic_order": "ferromagnetic", "kind_of_order_is_decided_in_this_method": false}, "notes_on_the_results": {"notes": ["The plasma frequency is 1.58 eV at 15° from [111], 1.45 at 14° from [11−1] and 1.39 at 19° from [1−1−1], with a root mean square of 1.47.", "The resistivity times λ is 38.4 × 10⁻¹⁶ Ω m² at 13° from [111], 45.3 at 12° from [11−1] and 48.0 at 23° from [1−1−1], with a harmonic mean of 43.5.", "The mean plasma frequency is 1.06 eV for the majority spin and 1.02 eV for the minority spin, which add in squares. In these sums the two spins have 0.47 and 0.36 states per eV and atom, with root-mean-square velocities of 1.70 and 1.87 × 10⁵ m/s. With one relaxation time, the current's spin polarisation is 4%, in favour of the majority spin.", "The remaining notes are on the crystal's structure and ground state.", "The magnetic order is undecided, since the lowest states are too close to rank with confidence. DFT often gives a metal weak moments that the real one lacks, so this one's may not be real."]}, "run_times": {"this_property": ["r²SCAN single point with band energies, 17 runs (18 atoms, 180 k-points, spin-polarised): from 4.1 min (bands at 82 k-points) to 9.6 min (bands at 608 k-points) on 16 vCPUs (AMD EPYC), summing to 1.9 h.", "BoltzTraP2, band interpolation and Boltzmann transport, 4 runs (18 atoms, 22 bands): from 5 s (82 irreducible k-points) to 20 s (1,598 irreducible k-points) on 4 vCPUs (AMD EPYC), summing to 38 s.", "BoltzTraP2, band interpolation and Boltzmann transport (18 atoms, 22 bands, 4,258 irreducible k-points): 56 s on 32 vCPUs (AMD EPYC).", "Together these used 30 vCPU-hours."]}}